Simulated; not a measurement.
{"material": "P6₃/mmc C(0001) on Fm-3m TbN(100)", "family": "metals on semiconductors and insulators", "design": {"substrate": "TbN", "film": "C P6_3/mmc", "fit": 1}, "method": "One abrupt interface between two stoichiometric slabs in vacuum, at 0 K, with the film strained to the substrate. Indices are on the axes of each space group's standard setting. Each crystal was relaxed beforehand in r²SCAN+rVV10 in VASP. The learned potential PET-MAD ranked its faces and endings, and with D3 chose the arrangement, and but for magnetic metals and some other magnets set the film's thinning and inner displacements and each slab's far face, which DFT holds as they are. r²SCAN+rVV10 in our DFT code (PAW, 480 eV, dipole correction) relaxed up to 6 Å on each side of the interface, and the same atoms of each slab alone, for up to three pairs of endings. The values are those of the pair with the highest work of separation less the cost of its two cuts, which is the potential's less what the bare slabs gain in DFT. Band edges are those of the unstrained bulk crystals in HSE06, plus any spin–orbit shift from r²SCAN in VASP, lined up by the atoms' potentials in each slab's middle, and followed to the interface along any field there.", "check_against_measurements": {"summary": "The barriers were compared with published measurements on 249 pairs, whatever face was measured and with a pair's two barriers related by its measured gap, and were 0.45 eV off for electrons and 0.53 for holes (root mean square), with the largest misses on wide gaps. Their differences between two substrates under one metal beat predicting none, though for electrons only narrowly without the gaps of over 5 eV, but those between two metals on one substrate didn't: they were 0.44 eV off against 0.38, though 70% of those measured at 0.2 eV or more had the right sign. The works were compared with those of 62 pairs, mostly from liquid drops on ceramics or glass and then raised by 28% (the median by which the solid metals' calculated surface energies exceed their liquids' measured surface tensions), and were 0.76 J/m² too high on average, most of all on nitrides, SiC and diamond, and their differences were worse than predicting none (1.04 against 0.54 J/m²). The dipole is unchecked. Where two metals' barriers were calculated to differ by 0.65 eV or more, the measured difference was typically a third of that, so a ranking of metals is the calculation's, and may not hold in real contacts. The 25 electron barriers that were calculated at 0.6 eV or less, with 1.5 eV or more for holes, were 0.5 eV too low on average. About a fifth of the library was added after this comparison: most of its magnets, ordered alloys and semimetals, every crystal of over 24 atoms, and those with Pr, Nd or a noble gas. Eleven electron barriers with those metals, seven of them Cr's, were then 0.77 eV off, or 0.43 without Cr on BN, which was 2.2 eV too low. Three more were stopped unfinished.", "properties": {"electron barrier": {"bar": "missed, with an error in a change of substrate of 0.63 eV, against a bar of 0.40 and 1.31 for predicting no change", "least_change_taken_as_resolved": "0.65 eV"}, "hole barrier": {"bar": "missed, with an error in a change of substrate of 0.80 eV, against a bar of 0.40 and 1.71 for predicting no change", "least_change_taken_as_resolved": "0.8 eV"}}, "failed": {"a barrier's change between two metals on one substrate": "an error of 0.44 eV, against a bar of 0.40 and 0.38 for predicting no change", "work of separation": "an error in a change of 1.04 J/m², against a bar of 0.45 and 0.54 for predicting no change"}}, "known_limit": "Against measurements of liquid metals on crystals with a gap, this method's works of separation did worse than predicting no change. They are those of ideal, clean faces, and can be many times the measured ones, above all on diamond, SiC and nitrides. Where our DFT code holds a lanthanide's 4f shell in the core, it uses pslibrary's PAW files with an added f projector. That projector was set by agreement with VASP, so a repeat in VASP isn't wholly independent.", "warnings": ["The 4f electrons of Tb are held in the core, as for a trivalent atom, by pslibrary's PAW files with an added f projector that was set by agreement with VASP.", "Nothing tests how far the two crystals would react in time, or whether this interface could be grown. Other faces, endings or oxygen contents can give very different values."], "caution": "Some of these results are doubtful; see the notes after them.", "substrate": {"formula": "TbN", "space_group": "Fm-3m", "lattice_lengths_A": [4.916, 4.916, 4.916], "face": "(100)", "cells_in_the_ending": 1, "outer_planes_before_relaxing": "TbN, TbN at 2.5 Å", "on_the_relaxed_bare_face": "each element's outermost atom lies at a depth of 0.0 Å for Tb and 0.1 Å for N", "hse06_gap_eV": 0.73, "r2scan_rvv10_gap_without_spin_orbit_coupling_eV": 0.28, "spin_orbit_coupling_included": true, "bare_ionisation_energy_eV": 3.82, "bare_electron_affinity_eV": 3.09}, "film": {"formula": "C", "space_group": "P6_3/mmc", "lattice_lengths_A": [2.456, 2.456, 6.64], "face": "(0001)", "cells_in_the_ending": 1, "outer_planes_before_relaxing": "C₂, C₂ at 3.3 Å", "note": "The lattice lengths are the unstrained crystal's, and the bare levels the strained film's.", "bare_work_function_eV": 4.35}, "fit": "16 cells of C(0001) on 7 of TbN(100), with [11-20] along [001], in 84.6 Å² and 254 atoms; the film is strained by +1.1% and +0.1% in the plane and +0.3% along its normal", "values": {"electron_barrier_eV": 0.46, "hole_barrier_eV": 0.27, "work_of_separation_J_per_m2": 0.49, "shortest_distance_across_A": 3.31, "interface_dipole_eV": 0.8}, "standard_errors": {"electron_barrier_eV": 0.2, "hole_barrier_eV": 0.2, "interface_dipole_eV": 0.2}, "definitions": {"electron_barrier_eV": "The substrate's conduction edge less the Fermi level.", "hole_barrier_eV": "The Fermi level less the substrate's valence edge.", "work_of_separation_J_per_m2": "The energy to part the interface into two relaxed slabs, with the film still strained.", "shortest_distance_across_A": "The shortest distance between an atom of the substrate and one of the film.", "interface_dipole_eV": "How far joining raises the film's levels against the substrate's, from where a common vacuum level puts them.", "standard_errors": "Rough allowances for tied endings, a field in a slab, charge in r²SCAN's bands or a semimetal's gap on the k-mesh. They aren't statistical, and leave out the method's own error."}, "search": ["the learned potential PET-MAD, with D3's dispersion, relaxed 32 placings, and has a work of separation of 0.34 J/m² for this one", "TbN ends, before relaxing and in one cell of its face, in TbN, TbN at 2.5 Å", "C ends, before relaxing and in one cell of its face, in C₂, C₂ at 3.3 Å", "the potential has no spin, and was given Y in place of Tb"], "other_endings": [], "bonding": "shortest distance across 3.31 Å (C–Tb, the film's atom first); contacts within 1.17 times their covalent radii and 0.7 Å of both atoms' shortest: none", "structure": {"cell_A": [[3.476, 3.476, 0.0], [-13.903, 10.427, 0.0], [0.0, 0.0, 48.0]], "symbols": "Tb N Tb N Tb N Tb N Tb N Tb N Tb N Tb N Tb N Tb N Tb N Tb N Tb N Tb N Tb N Tb N Tb N Tb N Tb N Tb N Tb N Tb N Tb N Tb N Tb N Tb N Tb N Tb N Tb N Tb N Tb N Tb N Tb N Tb N Tb N Tb N Tb N Tb N Tb N Tb N Tb N Tb N Tb N Tb N Tb N Tb N Tb N Tb N Tb N Tb N Tb N Tb N Tb N Tb N Tb N Tb N Tb N Tb N Tb N Tb N Tb N Tb N Tb N C C C C C C C C C C C C C C C C C C C C C C C C C C C C C C C C C C C C C C C C C C C C C C C C C C C C C C C C C C C C C C C C C C C C C C C C C C C C C C C C C C C C C C C C C C C C C C C C C C C C C C C C C C C C C C C C C C C C C C C C C C C C C C C C", "substrate_atoms": 126, "positions_from_the_learned_potential_A": [[-10.43, 10.43, 7.44], [-8.69, 12.16, 7.47], [-8.69, 12.17, 9.81], [-10.43, 10.43, 9.79], [-10.43, 10.43, 12.25], [-8.69, 12.17, 12.25], [-8.69, 12.17, 14.71], [3.48, 3.48, 14.71], [-10.43, 10.43, 17.17], [-8.69, 12.17, 17.17], [-8.69, 12.17, 19.63], [-6.95, 10.43, 19.63], [-10.43, 10.43, 22.08], [-8.69, 12.17, 22.08], [-8.69, 12.17, 24.54], [-10.43, 10.43, 24.53], [-10.43, 10.43, 26.93], [-8.69, 12.16, 26.85], [-6.95, 6.95, 7.44], [-5.22, 8.69, 7.47], [-5.21, 8.69, 9.81], [-6.96, 6.95, 9.79], [-6.95, 6.95, 12.25], [-5.21, 8.69, 12.25], [-5.21, 8.69, 14.71], [-6.95, 10.43, 14.71], [-6.95, 6.95, 17.17], [-5.21, 8.69, 17.17], [-5.21, 8.69, 19.63], [-3.48, 6.95, 19.63], [-6.95, 6.95, 22.08], [-5.21, 8.69, 22.08], [-5.21, 8.69, 24.54], [-6.95, 6.95, 24.53], [-6.95, 6.95, 26.93], [-5.22, 8.69, 26.85], [-6.95, 10.43, 7.44], [-8.69, 8.69, 7.47], [-8.69, 8.69, 9.81], [-6.96, 10.43, 9.79], [-6.95, 10.43, 12.25], [-8.69, 8.69, 12.25], [-8.69, 8.69, 14.71], [-10.43, 10.43, 14.71], [-6.95, 10.43, 17.17], [-8.69, 8.69, 17.17], [-8.69, 8.69, 19.63], [-6.95, 6.95, 19.63], [-6.95, 10.43, 22.08], [-8.69, 8.69, 22.08], [-8.69, 8.69, 24.54], [-6.96, 10.43, 24.53], [-6.95, 10.43, 26.93], [-8.7, 8.69, 26.85], [-3.48, 3.47, 7.44], [-1.74, 5.21, 7.47], [-1.73, 5.21, 9.81], [-3.48, 3.47, 9.79], [-3.48, 3.48, 12.25], [-1.74, 5.21, 12.25], [-1.74, 5.21, 14.71], [-3.48, 6.95, 14.71], [-3.48, 3.48, 17.17], [-1.74, 5.21, 17.17], [-1.74, 5.21, 19.63], [-0.0, 3.48, 19.63], [-3.48, 3.48, 22.08], [-1.74, 5.21, 22.08], [-1.73, 5.21, 24.54], [-3.48, 3.48, 24.53], [-3.47, 3.48, 26.94], [-1.74, 5.21, 26.85], [-3.48, 6.95, 7.44], [-5.22, 5.21, 7.47], [-5.21, 5.21, 9.81], [-3.48, 6.95, 9.79], [-3.48, 6.95, 12.25], [-5.21, 5.21, 12.25], [-5.21, 5.21, 14.71], [-6.95, 6.95, 14.71], [-3.48, 6.95, 17.17], [-5.21, 5.21, 17.17], [-5.21, 5.21, 19.63], [-3.48, 3.48, 19.63], [-3.48, 6.95, 22.08], [-5.21, 5.21, 22.08], [-5.21, 5.21, 24.54], [-3.48, 6.95, 24.53], [-3.48, 6.95, 26.94], [-5.22, 5.22, 26.85], [-10.43, 13.9, 7.44], [1.73, 1.73, 7.47], [-12.16, 12.17, 9.81], [3.47, 3.47, 9.79], [3.48, 3.48, 12.25], [-12.17, 12.17, 12.25], [1.74, 1.74, 14.71], [-0.0, 3.48, 14.71], [0.0, 0.0, 17.17], [1.74, 1.74, 17.17], [1.74, 1.74, 19.63], [-10.43, 10.43, 19.63], [0.0, 0.0, 22.08], [1.74, 1.74, 22.08], [1.74, 1.74, 24.54], [3.47, 3.48, 24.53], [-10.43, 13.9, 26.94], [1.74, 1.74, 26.85], [-0.0, 3.47, 7.44], [-1.74, 1.73, 7.47], [-1.73, 1.74, 9.81], [-0.01, 3.47, 9.79], [-0.0, 3.48, 12.25], [-1.74, 1.74, 12.25], [-1.74, 1.74, 14.71], [-3.48, 3.48, 14.71], [0.0, 3.48, 17.17], [-1.74, 1.74, 17.17], [-1.74, 1.74, 19.63], [3.48, 3.48, 19.63], [0.0, 3.48, 22.08], [-1.74, 1.74, 22.08], [-1.74, 1.74, 24.55], [-0.0, 3.48, 24.54], [0.0, 3.47, 26.95], [-1.74, 1.74, 26.85], [-3.83, 6.32, 40.56], [-2.82, 5.31, 40.56], [-3.81, 6.32, 37.06], [-4.17, 4.94, 37.06], [-3.84, 6.35, 33.57], [-2.82, 5.33, 33.56], [-3.84, 6.33, 30.35], [-4.2, 4.96, 30.37], [-1.44, 5.67, 40.56], [-0.43, 4.65, 40.56], [-1.42, 5.67, 37.06], [-1.78, 4.29, 37.06], [-1.44, 5.69, 33.58], [-0.43, 4.68, 33.56], [-1.45, 5.68, 30.35], [-1.81, 4.3, 30.35], [-5.57, 4.58, 40.56], [-4.56, 3.57, 40.56], [-5.55, 4.58, 37.06], [-2.44, 6.68, 37.06], [-5.57, 4.61, 33.58], [-4.55, 3.59, 33.57], [-5.58, 4.59, 30.38], [-2.46, 6.69, 30.36], [-3.18, 3.93, 40.56], [-2.17, 2.92, 40.56], [-3.16, 3.93, 37.06], [-0.05, 6.03, 37.06], [-3.18, 3.96, 33.56], [-2.16, 2.94, 33.57], [-3.19, 3.95, 30.34], [-0.07, 6.04, 30.33], [-0.79, 3.28, 40.56], [0.22, 2.26, 40.56], [-0.77, 3.28, 37.06], [-1.13, 1.9, 37.06], [-0.79, 3.3, 33.56], [0.22, 2.29, 33.57], [-0.8, 3.29, 30.33], [-1.16, 1.91, 30.34], [1.6, 2.63, 40.56], [-11.29, 12.04, 40.56], [1.62, 2.63, 37.06], [-12.65, 11.68, 37.06], [1.6, 2.65, 33.57], [-11.29, 12.06, 33.56], [1.59, 2.63, 30.35], [1.23, 1.26, 30.36], [-9.91, 12.4, 40.56], [-8.9, 11.39, 40.56], [-9.9, 12.4, 37.06], [-10.26, 11.02, 37.06], [-9.92, 12.43, 33.56], [-8.9, 11.42, 33.57], [-9.92, 12.41, 30.36], [-10.28, 11.03, 30.36], [0.95, 5.02, 40.56], [1.96, 4.0, 40.56], [0.97, 5.02, 37.06], [0.61, 3.64, 37.06], [0.95, 5.04, 33.56], [1.96, 4.03, 33.57], [0.94, 5.03, 30.34], [0.58, 3.64, 30.33], [-0.14, 0.89, 40.56], [-13.03, 10.3, 40.56], [-0.12, 0.89, 37.06], [-10.91, 13.41, 37.06], [-0.14, 0.91, 33.57], [-13.03, 10.32, 33.57], [-0.15, 0.9, 30.34], [2.97, 2.99, 30.34], [-11.65, 10.66, 40.56], [-10.64, 9.65, 40.56], [-11.63, 10.66, 37.06], [-11.99, 9.29, 37.06], [-11.65, 10.69, 33.56], [-10.64, 9.68, 33.57], [-11.66, 10.68, 30.37], [-12.02, 9.29, 30.39], [-9.26, 10.01, 40.56], [-8.25, 9.0, 40.56], [-9.24, 10.01, 37.06], [-9.6, 8.63, 37.06], [-9.26, 10.04, 33.57], [-8.24, 9.02, 33.58], [-9.27, 10.02, 30.38], [-9.64, 8.65, 30.4], [-6.87, 9.36, 40.56], [-5.86, 8.35, 40.56], [-6.85, 9.36, 37.06], [-7.21, 7.98, 37.06], [-6.87, 9.39, 33.57], [-5.86, 8.37, 33.59], [-6.88, 9.37, 30.38], [-7.25, 8.0, 30.38], [-11.0, 8.27, 40.56], [-6.51, 10.74, 40.56], [-10.98, 8.27, 37.06], [-7.87, 10.37, 37.06], [-11.0, 8.3, 33.57], [-6.51, 10.76, 33.58], [-11.01, 8.28, 30.39], [-7.9, 10.38, 30.38], [-8.61, 7.62, 40.56], [-7.6, 6.61, 40.56], [-8.59, 7.62, 37.06], [-5.48, 9.72, 37.06], [-8.61, 7.65, 33.59], [-7.6, 6.64, 33.59], [-8.62, 7.63, 30.39], [-5.51, 9.73, 30.4], [-6.22, 6.97, 40.56], [-5.21, 5.96, 40.56], [-6.2, 6.97, 37.06], [-6.56, 5.59, 37.06], [-6.22, 7.0, 33.59], [-5.21, 5.98, 33.59], [-6.23, 6.98, 30.37], [-6.59, 5.6, 30.38], [-4.48, 8.71, 40.56], [-3.47, 7.7, 40.56], [-4.46, 8.71, 37.06], [-4.82, 7.33, 37.06], [-4.48, 8.74, 33.59], [-3.47, 7.72, 33.58], [-4.49, 8.72, 30.39], [-4.85, 7.35, 30.37]], "relaxed_positions_A": [[-10.43, 10.43, 7.44], [-8.69, 12.16, 7.47], [-8.69, 12.17, 9.81], [-10.43, 10.43, 9.79], [-10.43, 10.43, 12.25], [-8.69, 12.17, 12.25], [-8.69, 12.17, 14.71], [3.48, 3.48, 14.71], [-10.43, 10.43, 17.17], [-8.69, 12.17, 17.17], [-8.69, 12.17, 19.63], [-6.95, 10.43, 19.63], [-10.43, 10.43, 22.08], [-8.69, 12.17, 22.08], [-8.69, 12.16, 24.55], [-10.43, 10.43, 24.57], [-10.42, 10.43, 26.97], [-8.69, 12.16, 26.88], [-6.95, 6.95, 7.44], [-5.22, 8.69, 7.47], [-5.21, 8.69, 9.81], [-6.96, 6.95, 9.79], [-6.95, 6.95, 12.25], [-5.21, 8.69, 12.25], [-5.21, 8.69, 14.71], [-6.95, 10.43, 14.71], [-6.95, 6.95, 17.17], [-5.21, 8.69, 17.17], [-5.21, 8.69, 19.63], [-3.48, 6.95, 19.63], [-6.95, 6.95, 22.08], [-5.21, 8.69, 22.08], [-5.22, 8.69, 24.55], [-6.95, 6.95, 24.57], [-6.95, 6.96, 26.97], [-5.22, 8.69, 26.88], [-6.95, 10.43, 7.44], [-8.69, 8.69, 7.47], [-8.69, 8.69, 9.81], [-6.96, 10.43, 9.79], [-6.95, 10.43, 12.25], [-8.69, 8.69, 12.25], [-8.69, 8.69, 14.71], [-10.43, 10.43, 14.71], [-6.95, 10.43, 17.17], [-8.69, 8.69, 17.17], [-8.69, 8.69, 19.63], [-6.95, 6.95, 19.63], [-6.95, 10.43, 22.08], [-8.69, 8.69, 22.08], [-8.69, 8.69, 24.56], [-6.95, 10.43, 24.57], [-6.95, 10.42, 26.97], [-8.69, 8.69, 26.88], [-3.48, 3.47, 7.44], [-1.74, 5.21, 7.47], [-1.73, 5.21, 9.81], [-3.48, 3.47, 9.79], [-3.48, 3.48, 12.25], [-1.74, 5.21, 12.25], [-1.74, 5.21, 14.71], [-3.48, 6.95, 14.71], [-3.48, 3.48, 17.17], [-1.74, 5.21, 17.17], [-1.74, 5.21, 19.63], [0.0, 3.48, 19.63], [-3.48, 3.48, 22.08], [-1.74, 5.21, 22.08], [-1.74, 5.22, 24.55], [-3.48, 3.48, 24.57], [-3.48, 3.48, 26.96], [-1.74, 5.21, 26.88], [-3.48, 6.95, 7.44], [-5.22, 5.21, 7.47], [-5.21, 5.21, 9.81], [-3.48, 6.95, 9.79], [-3.48, 6.95, 12.25], [-5.21, 5.21, 12.25], [-5.21, 5.21, 14.71], [-6.95, 6.95, 14.71], [-3.48, 6.95, 17.17], [-5.21, 5.21, 17.17], [-5.21, 5.21, 19.63], [-3.48, 3.48, 19.63], [-3.48, 6.95, 22.08], [-5.21, 5.21, 22.08], [-5.22, 5.22, 24.55], [-3.48, 6.95, 24.57], [-3.48, 6.95, 26.97], [-5.21, 5.22, 26.88], [-10.43, 13.9, 7.44], [1.73, 1.73, 7.47], [-12.16, 12.17, 9.81], [3.47, 3.47, 9.79], [3.48, 3.48, 12.25], [-12.17, 12.17, 12.25], [1.74, 1.74, 14.71], [0.0, 3.48, 14.71], [0.0, 0.0, 17.17], [1.74, 1.74, 17.17], [1.74, 1.74, 19.63], [-10.43, 10.43, 19.63], [0.0, 0.0, 22.08], [1.74, 1.74, 22.08], [1.74, 1.74, 24.55], [3.48, 3.48, 24.57], [-10.43, 13.9, 26.96], [1.74, 1.74, 26.88], [-0.0, 3.47, 7.44], [-1.74, 1.73, 7.47], [-1.73, 1.74, 9.81], [-0.01, 3.47, 9.79], [0.0, 3.48, 12.25], [-1.74, 1.74, 12.25], [-1.74, 1.74, 14.71], [-3.48, 3.48, 14.71], [0.0, 3.48, 17.17], [-1.74, 1.74, 17.17], [-1.74, 1.74, 19.63], [3.48, 3.48, 19.63], [0.0, 3.48, 22.08], [-1.74, 1.74, 22.08], [-1.74, 1.74, 24.55], [-0.0, 3.48, 24.57], [-0.0, 3.48, 26.96], [-1.74, 1.74, 26.88], [-3.8, 6.37, 40.46], [-2.79, 5.36, 40.46], [-3.79, 6.37, 36.96], [-4.15, 4.99, 36.96], [-3.84, 6.39, 33.6], [-2.83, 5.38, 33.6], [-3.84, 6.32, 30.23], [-4.2, 4.94, 30.24], [-1.41, 5.72, 40.46], [-0.4, 4.71, 40.46], [-1.4, 5.72, 36.96], [-1.76, 4.34, 36.96], [-1.45, 5.74, 33.6], [-0.44, 4.73, 33.6], [-1.45, 5.66, 30.27], [-1.81, 4.29, 30.26], [-5.54, 4.63, 40.46], [-4.53, 3.62, 40.46], [-5.52, 4.63, 36.96], [-2.41, 6.73, 36.96], [-5.58, 4.66, 33.59], [-4.57, 3.64, 33.61], [-5.58, 4.58, 30.26], [-2.46, 6.68, 30.25], [-3.15, 3.98, 40.46], [-2.14, 2.97, 40.46], [-3.13, 3.98, 36.96], [-0.02, 6.08, 36.96], [-3.19, 4.01, 33.61], [-2.18, 3.0, 33.61], [-3.19, 3.93, 30.25], [-0.07, 6.02, 30.26], [-0.76, 3.33, 40.46], [0.25, 2.32, 40.46], [-0.74, 3.33, 36.96], [-1.11, 1.95, 36.96], [-0.8, 3.36, 33.6], [0.21, 2.34, 33.6], [-0.8, 3.28, 30.26], [-1.16, 1.9, 30.27], [1.63, 2.68, 40.46], [-11.26, 12.09, 40.46], [1.65, 2.68, 36.96], [-12.62, 11.73, 36.96], [1.59, 2.7, 33.6], [-11.3, 12.12, 33.6], [1.59, 2.63, 30.26], [1.23, 1.25, 30.27], [-9.89, 12.45, 40.46], [-8.87, 11.44, 40.46], [-9.87, 12.45, 36.96], [-10.23, 11.08, 36.96], [-9.92, 12.48, 33.6], [-8.91, 11.47, 33.59], [-9.92, 12.4, 30.24], [-10.28, 11.02, 30.22], [0.98, 5.07, 40.46], [1.99, 4.06, 40.46], [0.99, 5.07, 36.96], [0.63, 3.69, 36.96], [0.94, 5.09, 33.61], [1.95, 4.08, 33.61], [0.94, 5.02, 30.27], [0.58, 3.64, 30.26], [-0.11, 0.94, 40.46], [-13.0, 10.36, 40.46], [-0.09, 0.94, 36.96], [-10.88, 13.47, 36.96], [-0.15, 0.97, 33.61], [-13.03, 10.38, 33.6], [-0.14, 0.88, 30.26], [2.97, 2.98, 30.24], [-11.62, 10.72, 40.46], [-10.61, 9.7, 40.46], [-11.61, 10.72, 36.96], [-11.97, 9.34, 36.96], [-11.66, 10.75, 33.6], [-10.65, 9.73, 33.59], [-11.66, 10.66, 30.24], [-12.02, 9.28, 30.25], [-9.24, 10.06, 40.46], [-8.22, 9.05, 40.46], [-9.22, 10.06, 36.96], [-9.58, 8.69, 36.96], [-9.27, 10.09, 33.59], [-8.26, 9.07, 33.59], [-9.27, 10.01, 30.21], [-9.63, 8.63, 30.22], [-6.85, 9.41, 40.46], [-5.83, 8.4, 40.46], [-6.83, 9.41, 36.96], [-7.19, 8.04, 36.96], [-6.88, 9.44, 33.59], [-5.87, 8.42, 33.6], [-6.88, 9.36, 30.2], [-7.24, 7.98, 30.2], [-10.97, 8.33, 40.46], [-6.48, 10.79, 40.46], [-10.95, 8.33, 36.96], [-7.84, 10.43, 36.96], [-11.01, 8.35, 33.59], [-6.52, 10.81, 33.59], [-11.01, 8.27, 30.23], [-7.89, 10.37, 30.21], [-8.58, 7.67, 40.46], [-7.57, 6.66, 40.46], [-8.56, 7.67, 36.96], [-5.45, 9.77, 36.96], [-8.62, 7.7, 33.59], [-7.61, 6.68, 33.59], [-8.62, 7.62, 30.23], [-5.5, 9.72, 30.23], [-6.19, 7.02, 40.46], [-5.18, 6.01, 40.46], [-6.18, 7.02, 36.96], [-6.54, 5.65, 36.96], [-6.23, 7.05, 33.59], [-5.22, 6.03, 33.59], [-6.23, 6.97, 30.21], [-6.59, 5.59, 30.23], [-4.46, 8.76, 40.46], [-3.44, 7.75, 40.46], [-4.44, 8.76, 36.96], [-4.8, 7.38, 36.96], [-4.49, 8.78, 33.59], [-3.48, 7.77, 33.6], [-4.49, 8.7, 30.24], [-4.85, 7.33, 30.22]], "largest_force_eV_per_A": 0.167}, "notes_on_the_results": {"warnings": ["The Fermi level has reached r²SCAN's own valence band, whose carriers hold it back, so the barriers are less sure. The edges are read just behind the relaxed atoms.", "C has few states at its Fermi level, which its faces, strain or doping can therefore move, and it's calculated without spin–orbit coupling."]}, "run_times": ["structure search with the learned potential PET-MAD and D3 (254 atoms): 803 s on 16 vCPUs (Intel Xeon).", "r²SCAN+rVV10 potentials and edges of a bulk crystal in our DFT code (2 atoms): 4 s on 16 vCPUs (AMD EPYC).", "HSE06 band edges of a bulk crystal in our DFT code (2 atoms): 8 s on 16 vCPUs (AMD EPYC).", "r²SCAN+rVV10 relaxation of a slab in our DFT code, 3 runs (126 to 254 atoms): 198 to 2,572 s each on 16 vCPUs (AMD EPYC, Intel Xeon).", "r²SCAN+rVV10 single point of a slab in our DFT code (254 atoms): 1,086 s on 60 vCPUs (Intel Xeon).", "r²SCAN+rVV10 single point of a slab in our DFT code, 2 runs (126 to 128 atoms): 135 to 315 s each on 16 vCPUs (AMD EPYC)."]}